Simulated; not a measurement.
{"series": "On bare anatase TiO₂(101), MCl₃ converts the oxide: one Ti atom leaves with Cl ligands, and the rest of the reagent stays", "what_changes": "the central atom M", "about": "These values are gathered from the members' own records, and the series may have further members that aren't given here. A pair of members is compared in the methods that have both. The methods disagree on it if two put it in opposite orders, each by more than any stated margin, and it's otherwise too close to tell if one is within that margin. Signs are counted likewise. A percentage is null where the mean size is within the margin. Agreement between methods doesn't show that they're right.", "quantities": [{"quantity": "the energy of the conversion, in eV", "methods_and_checks": ["A model of a step in thermal atomic layer etching. Materials and reagents are varied systematically, so this pair needn't be a known or workable etch. Each value is the energy of its equation's right side less the left, so a large positive one is a very unfavourable step. What isn't in square brackets is a gas. Each gas is the one written molecule, though some would condense or form dimers, as those of Al and Ga do strongly. A conversion counts from the free reagent and the bare surface, so it includes the binding of all that stays. The merely adsorbed reagent may lie far lower, so a negative value doesn't show that the oxide is etched. Plane-wave PAW DFT, with no zero-point terms. Learned potentials proposed the structures, r²SCAN+rVV10 converged them, and any other method is a single point on those. RPBE has no dispersion term, so can put a state that dispersion binds, as it does a large adsorbed molecule, far too high. This sort of step hasn't been checked against measurements on surfaces. With two or more ligands on the atom, one search alone can miss a far lower form. "], "members": [{"member": "Al", "note": "[surface] + 2 AlCl₃ → [converted surface, 2 Cl] + TiCl₄.", "r²SCAN+rVV10": -3.54, "HSE06-D3(BJ)": -3.49, "rev-vdW-DF2": -3.18, "RPBE": -2.1, "ωB97M-V": -3.37}, {"member": "Ga", "note": "[surface] + 2 GaCl₃ → [converted surface, 2 Cl] + TiCl₄.", "r²SCAN+rVV10": -1.35, "HSE06-D3(BJ)": -1.16, "rev-vdW-DF2": -0.83, "RPBE": 0.26, "ωB97M-V": -1.09}], "agreement": {"margin": 0.03, "all methods but RPBE": {"on_each_member's_sign": {"agree": 2, "disagree": 0}, "on_each_pair's_order": {"agree": 1, "disagree": 0}}, "all methods": {"on_each_member's_sign": {"agree": 1, "disagree": 1}, "on_each_pair's_order": {"agree": 1, "disagree": 0}}, "HSE06-D3(BJ) against r²SCAN+rVV10": {"on_each_member's_sign": {"agree": 2, "disagree": 0}, "on_each_pair's_order": {"agree": 1, "disagree": 0}, "mean_difference": 0.12, "mean_absolute_difference_as_percent_of_the_mean_size": 4.9, "mean_absolute_difference_in_changes_between_members_as_percent_of_their_mean_size": 6.4}, "rev-vdW-DF2 against r²SCAN+rVV10": {"on_each_member's_sign": {"agree": 2, "disagree": 0}, "on_each_pair's_order": {"agree": 1, "disagree": 0}, "mean_difference": 0.44, "mean_absolute_difference_as_percent_of_the_mean_size": 18.0, "mean_absolute_difference_in_changes_between_members_as_percent_of_their_mean_size": 7.3}, "ωB97M-V against r²SCAN+rVV10": {"on_each_member's_sign": {"agree": 2, "disagree": 0}, "on_each_pair's_order": {"agree": 1, "disagree": 0}, "mean_difference": 0.215, "mean_absolute_difference_as_percent_of_the_mean_size": 8.8, "mean_absolute_difference_in_changes_between_members_as_percent_of_their_mean_size": 4.1}, "RPBE against r²SCAN+rVV10": {"on_each_member's_sign": {"agree": 1, "disagree": 1}, "on_each_pair's_order": {"agree": 1, "disagree": 0}, "mean_difference": 1.52, "mean_absolute_difference_as_percent_of_the_mean_size": 62.4, "mean_absolute_difference_in_changes_between_members_as_percent_of_their_mean_size": 7.8}}}]}